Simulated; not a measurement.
{"series": "Wet etching by HO₂⁻, as an oxidant, with 3 further water molecules: SiH–GeH₃, with SiH₃ or GeH₃ on the centre", "what_changes": "the number of GeH₃ groups on the centre", "about": "These values are gathered from the members' own records, and the series may have further members that aren't given here. A pair of members is compared in the methods that have both. The methods disagree on it if two put it in opposite orders, each by more than any stated margin, and it's otherwise too close to tell if one is within that margin. Signs are counted likewise. A percentage is null where the mean size is within the margin. Agreement between methods doesn't show that they're right.", "quantities": [{"quantity": "the free-energy barrier at 25 °C, in kJ/mol, as the largest rise from the separate reactants, their complex or an intermediate", "methods_and_checks": ["Each cluster is a free molecule, whose name gives the bond that breaks after a dash, or as atoms 1 and 2 of its SMILES, and one step's rate isn't a film's etch rate. The functionals' values are def2-TZVPD single points by PySCF 2.15.1, in SMD water unless another continuum is named, on B3LYP-D4's structures, which a learned potential proposed, and with B3LYP-D4's vibrations. Any CCSD(T) is Psi4 1.11's DLPNO, with MP2's correction to the basis limit and ωB97M-V's solvation. The separate reactants are the cluster alone, and the etchant with its waters, each at 1 mol/L but for water, which is pure. Every method's barrier is along the path whose top is the lowest found by ωB97M-V, though it may start from a minimum beside that path, and every method's highest free energy is on that same path, which needn't be the lowest by the other methods. These calculations missed their check against measurements. ωB97M-V's barriers are 13 kJ/mol (17%) off on average for molecules in water, and order 49 of 53 clearly different pairs rightly, but its differences are about as far off as the measured ones are large. Against films' etch rates it's 27 kJ/mol (30%) off for Si, Ge and their compounds, and 44 (54%) too low for metals' oxides. It orders only 24 of 35 clear pairs of films rightly, and wrongly makes nitride faster than silica in dilute HF, and Ge slower than Si in H₂O₂.", "In our oxidations by peroxides, ωB97M-V is on average 14 kJ/mol (about 12% of the barrier) above CCSD(T) at 100 highest saddles whose O–O is over 1.7 Å, by up to 49, but on average level with it at 292 shorter ones. So a barrier with a long O–O is probably too high, and its choice between two mechanisms with unlike O–O lengths is unreliable.", "The products' complex is the lowest oxidised form that was found, which may lie further steps beyond the last saddle."], "members": [{"member": "SiH(SiH₃)₂–GeH₃", "note": "Oxidation in several steps.", "ωB97M-V": 63.3, "PBE0-D3(BJ)": 58.8, "r²SCAN-D4": 47.4, "LC-ωPBE-D3(BJ)": 88.7, "ωB97M-V in C-PCM": 54.1}, {"member": "SiH(GeH₃)(SiH₃)–GeH₃", "note": "Oxidation in several steps.", "ωB97M-V": 66.0, "PBE0-D3(BJ)": 60.2, "r²SCAN-D4": 48.6, "LC-ωPBE-D3(BJ)": 93.0, "ωB97M-V in C-PCM": 57.6}, {"member": "SiH(GeH₃)₂–GeH₃", "note": "Oxidation in several steps.", "ωB97M-V": 76.6, "PBE0-D3(BJ)": 66.6, "r²SCAN-D4": 47.1, "LC-ωPBE-D3(BJ)": 109.0, "ωB97M-V in C-PCM": 65.4}], "agreement": {"margin": 4.0, "all methods": {"on_each_member's_sign": {"agree": 3, "disagree": 0}, "on_each_pair's_order": {"agree": 0, "disagree": 0, "too_close_to_tell": 3}}, "PBE0-D3(BJ) against ωB97M-V": {"on_each_member's_sign": {"agree": 3, "disagree": 0}, "on_each_pair's_order": {"agree": 2, "disagree": 0, "too_close_to_tell": 1}, "mean_difference": -6.77, "mean_absolute_difference_as_percent_of_the_mean_size": 9.9, "mean_absolute_difference_in_changes_between_members_as_percent_of_their_mean_size": 41.4}, "r²SCAN-D4 against ωB97M-V": {"on_each_member's_sign": {"agree": 3, "disagree": 0}, "on_each_pair's_order": {"agree": 0, "disagree": 0, "too_close_to_tell": 3}, "mean_difference": -20.9, "mean_absolute_difference_as_percent_of_the_mean_size": 30.5, "mean_absolute_difference_in_changes_between_members_as_percent_of_their_mean_size": 102.3}, "LC-ωPBE-D3(BJ) against ωB97M-V": {"on_each_member's_sign": {"agree": 3, "disagree": 0}, "on_each_pair's_order": {"agree": 2, "disagree": 0, "too_close_to_tell": 1}, "mean_difference": 28.3, "mean_absolute_difference_as_percent_of_the_mean_size": 41.2, "mean_absolute_difference_in_changes_between_members_as_percent_of_their_mean_size": 52.6}, "ωB97M-V in C-PCM against ωB97M-V": {"on_each_member's_sign": {"agree": 3, "disagree": 0}, "on_each_pair's_order": {"agree": 2, "disagree": 0, "too_close_to_tell": 1}, "mean_difference": -9.6, "mean_absolute_difference_as_percent_of_the_mean_size": 14.0, "mean_absolute_difference_in_changes_between_members_as_percent_of_their_mean_size": 21.1}}}, {"quantity": "the path's highest free energy above the separate reactants at 25 °C, in kJ/mol", "methods_and_checks": ["Each cluster is a free molecule, whose name gives the bond that breaks after a dash, or as atoms 1 and 2 of its SMILES, and one step's rate isn't a film's etch rate. The functionals' values are def2-TZVPD single points by PySCF 2.15.1, in SMD water unless another continuum is named, on B3LYP-D4's structures, which a learned potential proposed, and with B3LYP-D4's vibrations. Any CCSD(T) is Psi4 1.11's DLPNO, with MP2's correction to the basis limit and ωB97M-V's solvation. The separate reactants are the cluster alone, and the etchant with its waters, each at 1 mol/L but for water, which is pure. Every method's barrier is along the path whose top is the lowest found by ωB97M-V, though it may start from a minimum beside that path, and every method's highest free energy is on that same path, which needn't be the lowest by the other methods. These calculations missed their check against measurements. ωB97M-V's barriers are 13 kJ/mol (17%) off on average for molecules in water, and order 49 of 53 clearly different pairs rightly, but its differences are about as far off as the measured ones are large. Against films' etch rates it's 27 kJ/mol (30%) off for Si, Ge and their compounds, and 44 (54%) too low for metals' oxides. It orders only 24 of 35 clear pairs of films rightly, and wrongly makes nitride faster than silica in dilute HF, and Ge slower than Si in H₂O₂.", "In our oxidations by peroxides, ωB97M-V is on average 14 kJ/mol (about 12% of the barrier) above CCSD(T) at 100 highest saddles whose O–O is over 1.7 Å, by up to 49, but on average level with it at 292 shorter ones. So a barrier with a long O–O is probably too high, and its choice between two mechanisms with unlike O–O lengths is unreliable.", "The products' complex is the lowest oxidised form that was found, which may lie further steps beyond the last saddle."], "members": [{"member": "SiH(SiH₃)₂–GeH₃", "ωB97M-V": 63.3, "PBE0-D3(BJ)": 58.8, "r²SCAN-D4": 47.4, "LC-ωPBE-D3(BJ)": 88.7, "ωB97M-V in C-PCM": 54.1}, {"member": "SiH(GeH₃)(SiH₃)–GeH₃", "ωB97M-V": 66.0, "PBE0-D3(BJ)": 60.2, "r²SCAN-D4": 48.6, "LC-ωPBE-D3(BJ)": 93.0, "ωB97M-V in C-PCM": 57.6}, {"member": "SiH(GeH₃)₂–GeH₃", "ωB97M-V": 76.6, "PBE0-D3(BJ)": 66.6, "r²SCAN-D4": 47.1, "LC-ωPBE-D3(BJ)": 109.0, "ωB97M-V in C-PCM": 65.4}], "agreement": {"margin": 4.0, "all methods": {"on_each_member's_sign": {"agree": 3, "disagree": 0}, "on_each_pair's_order": {"agree": 0, "disagree": 0, "too_close_to_tell": 3}}, "PBE0-D3(BJ) against ωB97M-V": {"on_each_member's_sign": {"agree": 3, "disagree": 0}, "on_each_pair's_order": {"agree": 2, "disagree": 0, "too_close_to_tell": 1}, "mean_difference": -6.77, "mean_absolute_difference_as_percent_of_the_mean_size": 9.9, "mean_absolute_difference_in_changes_between_members_as_percent_of_their_mean_size": 41.4}, "r²SCAN-D4 against ωB97M-V": {"on_each_member's_sign": {"agree": 3, "disagree": 0}, "on_each_pair's_order": {"agree": 0, "disagree": 0, "too_close_to_tell": 3}, "mean_difference": -20.9, "mean_absolute_difference_as_percent_of_the_mean_size": 30.5, "mean_absolute_difference_in_changes_between_members_as_percent_of_their_mean_size": 102.3}, "LC-ωPBE-D3(BJ) against ωB97M-V": {"on_each_member's_sign": {"agree": 3, "disagree": 0}, "on_each_pair's_order": {"agree": 2, "disagree": 0, "too_close_to_tell": 1}, "mean_difference": 28.3, "mean_absolute_difference_as_percent_of_the_mean_size": 41.2, "mean_absolute_difference_in_changes_between_members_as_percent_of_their_mean_size": 52.6}, "ωB97M-V in C-PCM against ωB97M-V": {"on_each_member's_sign": {"agree": 3, "disagree": 0}, "on_each_pair's_order": {"agree": 2, "disagree": 0, "too_close_to_tell": 1}, "mean_difference": -9.6, "mean_absolute_difference_as_percent_of_the_mean_size": 14.0, "mean_absolute_difference_in_changes_between_members_as_percent_of_their_mean_size": 21.1}}}]}